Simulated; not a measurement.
{"formula": "Eu3Rh2H12", "space_group": "P-3m1", "property": "magnetic ground state among collinear orders", "method": {"name": "r²SCAN", "program": "dft", "known_error": "On compounds whose moments are Eu's in our tests, it told rightly whether a magnet has a net moment or is an antiferromagnet in 40 of 65, gave a net moment to 25 of the 51 antiferromagnets, and gave moments to all 6 that have no magnetic order. Its competing phases and elements may have used any of our builds. Put on one zero, their energies agreed within 0.13 meV per atom in nine of ten, but about one magnetic run in fifty ended in another state."}, "notes": ["The moments are spins alone, and a site's is that within a sphere whose radius is about 0.4 of its atom's shortest bond.", "A label such as Eu1 counts that element's sites, in the structure's order.", "r²SCAN can make the volume of a compound of divalent Eu 5% too small.", "r²SCAN puts europium's filled 4f states too high, so the real gap may be much wider than r²SCAN's."], "caution": "Some of these results are doubtful; see the notes after them.", "structure": {"cell": {"a": 5.063, "c": 8.431}, "sites": [["Eu", "1a", 0, 0, 0], ["Eu", "2d", "1/3", "2/3", 0.3628], ["Rh", "2d", "1/3", "2/3", 0.7517], ["H", "6i", 0.1775, 0.8225, 0.6377], ["H", "6i", 0.4852, 0.5148, 0.868]], "relaxed_in": "r²SCAN", "starting_structure": "a guess, made by putting other elements into another crystal's structure, and relaxing or resizing it with learned potentials"}, "values": {"magnetic_order": "ferromagnetic", "kind_of_order_is_decided_in_this_method": true, "net_moment_μB_per_formula_unit": 21.0, "magnetisation_T": 1.31, "site_moments_μB": {"Eu1": 6.83, "Eu2": 6.67}, "list_of_orders": [{"order": "parallel spins", "energy_meV_per_magnetic_atom": 0}, {"order": "spins opposed in all of the Eu2–Eu2 pairs at 3.73 Å, none of the Eu1–Eu2 pairs at 4.23 Å and all at 6.12 Å", "energy_meV_per_magnetic_atom": 8.1}, {"order": "spins opposed in 1/3 of the Eu2–Eu2 pairs at 3.73 Å, 1/3 of the Eu1–Eu2 pairs at 4.23 Å and 1/3 at 6.12 Å", "energy_meV_per_magnetic_atom": 9.2}]}, "ground_state": {"method": "r²SCAN", "program": "dft", "energy_above_hull_meV_per_atom": 0}, "notes_on_the_results": {"notes": ["By their coarse meshes of k-points, the list's energies can be several meV off.", "This is the lowest state found from ten collinear starts. The list's distances and energies, per Eu, are from rougher runs with fewer k-points, on the structure relaxed from parallel spins. With the full k-points, and relaxed only where that promised a gain, the best other state lies 8.1 meV per Eu higher. The list leaves out further states, from +9.8 up."]}}